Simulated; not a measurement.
{"reaction": "Ir(acac)(CO) + CH3OH → IrH(CH3O)(acac)(CO)", "what": "Oxidative addition in the gas: the metal inserts into the O–H bond of CH3OH.", "abbreviations": {"acac": "acetylacetonate, C5H7O2"}, "about": "One reaction of two uncharged molecules in the gas. The first is a precursor for atomic layer or chemical vapour deposition, a fragment of one or the product of its earlier exchanges, and the other a co-reactant, etchant, by-product or radical that it may meet. Such reactions run where doses overlap, and are only analogues of those on a surface. The reaction was listed by rule, so the same pair may react faster in another way, and its molecules may never have been made. Each is taken as a monomer, though some, such as BH3 and many of Al's, dimerise. Formulas show which atoms are joined, and no multiple bonds.", "method": {"program": "PySCF 2.15.1, in Gaussian basis sets with density fitting. Elements beyond Kr have scalar-relativistic core potentials, and lighter ones no relativity.", "search": "The learned potential OrbMol-v2 searched each molecule's shapes, conformers and spins. It sought the path from random guesses with the bonds half made, and by drawing the free molecules together, and followed each saddle down on both sides. Isomers of one complex are taken to interconvert freely.", "structures": "The lowest few forms of each molecule and the lowest path's saddles were relaxed in ωB97X-D3(BJ), in def2-TZVP with def2-SVP on C and H. So were that path's intermediates, and the reactants' complex and the deepest one where the potential binds them by over 34 kJ/mol, in one whole spin. That functional also gave the harmonic vibrations (by finite differences), the dipoles, the Mayer bond orders and the Hirshfeld charges, whose free atoms are spherical, spin-restricted Hartree–Fock ones.", "energies": "Single points on those structures in def2-TZVPD, with no counterpoise correction. ωB97M-V is the main method, and each molecule has the spin that is lowest in it. Open shells are unrestricted, and so is a singlet saddle, pair's complex or molecule with a partly filled d shell, where ωB97X-D3(BJ) finds that lower. Those states were tested for stability only in that functional, from which the others start. The d⁰ molecules of Cr, Ru and Os were tested too, unless a doubt says otherwise, but are taken as open shells only where all four functionals prefer that by 8 kJ/mol or more, since exact exchange favours it. Other singlet molecules are restricted and untested. r²SCAN has no exact exchange, and usually puts barriers too low. Spin–orbit coupling is left out, but for the levels of free O, OH and halogen atoms, which are from separate first-order PBE0 runs in our DFT code.", "thermal_terms": "Ideal gases at 1 bar, of rigid rotors with unscaled harmonic vibrations, each in one conformer. The entropy of modes under about 100 cm⁻¹ is damped by Grimme's formula. All the methods share these terms.", "rates": "Transition-state theory from the free reactants over each saddle, with Eckart's tunnelling. That is in series with their meeting, as hard spheres 5 Å across, and with the products' parting, by detailed balance with such a meeting (or for a single product, with its falling apart at kT/h). They're forward rates, in the limit of high pressure, with any complex in a steady state. An error of 10 kJ/mol changes one eightfold at 300 °C. The shared entropies' error can be tenfold too, and isn't in the spread."}, "known_errors": ["Against measurements on small molecules, ωB97M-V missed three of our five marks. Its reaction enthalpies are off by 7 kJ/mol on average (8%) in 27 cases with no transition metal, which passed, and by 20 (24%) in 14 with one, which missed. Its 16 rates of abstraction are off threefold on average, which passed. Its 12 other rates are off twentyfold, and their changes between like cases by 106%, which missed. The worst are its only two of transition metals: Ti(NMe2)4 with NH3 is ten million times too slow, for no known reason, and Fe(CO)4 with H2, which changes spin, 20,000 times too fast. Its 20 activation energies are off by 7 kJ/mol (42%), which missed. In that order CCSD(T), which lacks that Ti case, is off by 6%, 16%, elevenfold, eightfold and 21%. Four more cases have no calculated rate. Nearly all the rates are of silanes and germanes, and none is of Mo, W, Ru, Rh or Ir, nor of an exchange between centres, a silylation, an addition to an oxo or a transfer of O.", "In 47 random cases with a rate, most of them small, a separate search from other random starts gave one over ten times higher in 1 (2%), by 300,000 times, and over ten times lower in 2.", "DFT refines only the potential's lowest saddle for a stage, unless that fails. "], "molecules": {"Ir(acac)(CO)": {"spin": "singlet", "charges_e": ["Ir +0.11"], "dipole_D": 4.44, "symmetry_number": 1}, "CH3OH": {"spin": "singlet", "reacting_bonds": ["O–H 0.96 Å, order 0.98"], "charges_e": ["O -0.26"], "dipole_D": 1.78, "symmetry_number": 1}, "IrH(CH3O)(acac)(CO)": {"spin": "singlet", "reacting_bonds": ["Ir–O 1.94 Å, order 0.85", "Ir–H 1.53 Å, order 0.96"], "charges_e": ["Ir +0.31"], "dipole_D": 3.5, "symmetry_number": 1}}, "the_parted_bond_in_the_product": "O–H 2.84 Å, order 0.04", "reaction_enthalpy_at_298_K_kJ_mol": {"ωB97M-V": -120.4, "PW6B95-D3(BJ)": -112.5, "PBE0-D3(BJ)": -121.0, "r²SCAN-D4": -141.6, "range": "29.1 kJ/mol, 23% of their mean size", "signs": "agree"}, "of_which_zero_point_kJ_mol": -1.5, "reaction_entropy_at_298_K_J_mol_K": -167.3, "ωB97M-V_reaction_free_energy_at_1_bar_kJ_mol": {"100 °C": -57.5, "200 °C": -40.3, "300 °C": -23.2, "400 °C": -6.2}, "paths": [{"whole_spin": "singlet", "tries": 88, "path": "The lowest found. A lower one may exist.", "stages": [{"saddle_between": "the reactants' complex and the product, by descents on the potential, whose saddle is like this one", "imaginary_mode_cm-1": "1174i", "enthalpy_over_the_free_reactants_at_298_K_kJ_mol": {"ωB97M-V": -48.1, "PW6B95-D3(BJ)": -45.9, "PBE0-D3(BJ)": -55.6, "r²SCAN-D4": -76.4, "range": "30.5 kJ/mol, 54% of their mean size", "signs": "agree"}, "of_which_zero_point_kJ_mol": -5.7, "entropy_at_298_K_J_mol_K": -171.9, "parting": ["O–H 1.40 Å, order 0.30"], "forming": ["Ir–O 2.05 Å, order 0.62", "Ir–H 1.60 Å, order 0.72"], "charge_on_the_first_reactants_atoms_e": 0.06, "structure_Å": "Ir 0.00 0.00 0.00; C 1.07 -4.16 -0.49; H 0.60 -5.01 -1.00; H 1.17 -4.38 0.58; H 2.09 -4.01 -0.89; C 0.29 -2.88 -0.66; O 0.80 -1.87 -0.10; C -0.91 -2.89 -1.39; H -1.23 -3.84 -1.83; C -1.71 -1.76 -1.65; C -2.93 -1.90 -2.52; H -3.82 -1.57 -1.94; H -2.84 -1.22 -3.38; H -3.08 -2.92 -2.88; O -1.51 -0.58 -1.22; C -0.70 1.69 0.05; O -1.16 2.74 0.07; C 1.98 1.69 1.48; H 2.26 2.21 0.55; H 1.19 2.27 1.98; H 2.86 1.67 2.15; O 1.60 0.35 1.23; H 0.27 0.09 1.57"}], "lowest_complexes_found": [{"what": "the reactants' complex", "enthalpy_over_the_free_reactants_at_298_K_kJ_mol": {"ωB97M-V": -135.7, "PW6B95-D3(BJ)": -129.7, "PBE0-D3(BJ)": -132.6, "r²SCAN-D4": -137.6, "range": "7.9 kJ/mol, 6% of their mean size", "signs": "agree"}, "entropy_at_298_K_J_mol_K": -165.5, "parting": ["O–H 0.97 Å, order 0.93"], "forming": ["Ir–O 2.11 Å, order 0.40", "Ir–H 2.48 Å, order 0.00"], "charge_on_the_first_reactants_atoms_e": -0.24}]}], "rates": {"°C": [100, 200, 300, 400], "log10_rate_constant_cm3_per_molecule_and_s": {"ωB97M-V": [-9.5, -10.1, -10.8, -11.3], "PW6B95-D3(BJ)": [-9.5, -10.3, -11.0, -11.5], "PBE0-D3(BJ)": [-9.4, -9.5, -10.1, -10.7], "r²SCAN-D4": [-9.4, -9.3, -9.3, -9.5], "range": [0.1, 1.0, 1.7, 2.0]}, "ωB97M-V_log10_chance_per_collision": [-0.1, -0.7, -1.5, -2.0], "ωB97M-V_limited_at_300_°C_by": "a saddle", "ωB97M-V_tunnelling_factor_at_the_highest_saddle": [1.0, 1.0, 1.0, 1.0]}, "doubts": ["A single product has to lose its energy in collisions, so at a reactor's low pressure the rate can be far lower, or the product may fall apart in another way.", "Some of these results are doubtful; see the notes after them."], "notes_on_the_results": {"doubts": ["Its highest saddle lies below the free reactants in electronic energy, where transition-state theory overstates the rate. No barrier was sought on the way into the complex before it."]}, "run_times": ["search over shapes, conformers and spins, with the learned potential OrbMol-v2, 3 runs (6 to 23 atoms): 12 to 86 s each on 4 vCPUs (AMD EPYC, Intel Xeon).", "ωB97X-D3(BJ) relaxations and vibrations, and single points in four functionals, in PySCF (17 atoms): 4,318 s on 8 vCPUs (AMD EPYC).", "ωB97X-D3(BJ) relaxations and vibrations, and single points in four functionals, in PySCF (6 atoms): 31 s on 4 vCPUs (AMD EPYC).", "ωB97X-D3(BJ) relaxations and vibrations, and single points in four functionals, in PySCF (23 atoms): 2,632 s on 16 vCPUs (AMD EPYC).", "search for a reaction's path, with the learned potential OrbMol-v2 (23 atoms): 693 s on 16 vCPUs (AMD EPYC).", "ωB97X-D3(BJ) saddle search and vibrations, and single points in four functionals, in PySCF (23 atoms): 1,621 s on 16 vCPUs (AMD EPYC).", "ωB97X-D3(BJ) relaxation of a complex, its vibrations, and single points in four functionals, in PySCF (23 atoms): 1,725 s on 16 vCPUs (AMD EPYC)."]}